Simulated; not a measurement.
{"property": "how strain changes a point defect's energies", "host": "α-Al2O3", "formula": "Al2O3", "defect": "C on a site of O paired with Cl on a site of O", "symbol": "C_O–Cl_O", "method": "Plane-wave PAW DFT, in a supercell of 190 sites with one k-point away from Γ, Gaussian smearing of 0.01 eV and no symmetry, at 0 K and without vibrations, dispersion or spin–orbit coupling. Each charge starts from its own lowest site, structure and spin, which a search of many sites, rebonded shapes and random moves had found in r²SCAN and HSE06, without strain and with an older build. HSE06 relaxed the atoms to 0.005 eV/Å without strain, and to 0.01 at each strain of the series. DD-r²SCAN and r²SCAN each moved the atoms again, without strain. Each method has its own lattice and elastic constants, and its cutoff's middle is 510 eV in HSE06, 570 eV in DD-r²SCAN and 570 eV in r²SCAN. DD-r²SCAN is a dielectric-dependent global hybrid on r²SCAN, whose 32.2% of exact exchange is the inverse of r²SCAN's optical permittivity. G₀W₀ gives only the slope of the host's gap, on r²SCAN's orbitals and lattice and among 4×4×4 k-points. Each relaxed cell was searched for lower electronic states, with an open shell's net spin held. A strained one starts from the unstrained structure and magnetic order, so another form may come lower under strain. Dipoles come from the stress less the perfect supercell's, averaged over the defect's own symmetry. Charged formation energies have Kumagai and Oba's correction, with r²SCAN's static permittivity and its slope in the strain. Their dipoles take the band edge's own slope, in place of the program's estimated offset.", "known_error": "Against measurements, and as a share of their mean size, HSE06 missed the volumes of 12 dopants in Si, Ge, GaAs and diamond by 20% on average, the pressure shifts of 16 levels in Si, Ge, GaAs and InP by 19%, and the traceless dipoles of 6 defects in Si and diamond by 26%, with every clear sign right. Most of those levels' shifts are largely the band's own. No other host was checked, and so no oxide or nitride.", "definitions": "Strain and stress are positive in tension. The conventional cell's a lies along x and its b in the plane of x and y, and tensors are listed as xx, yy, zz, yz, xz and xy. The elastic dipole is minus the formation energy's slope in the strain, with the atoms' chemical potentials fixed. The relaxation volume is that energy's slope in the pressure, where 1 Å³ is 6.24 meV/GPa. It's the crystal's change of volume at a fixed number of sites. An atom's listed neighbours are only its nearest, and may leave out bonds that are over about a tenth longer. A charged defect's values depend on where its electrons go, and have the Fermi level tied to the valence band's top unless they name the conduction band. Where a strain splits either edge, dipoles and slopes take its mean, while the series takes the highest valence state and the lowest conduction one. Under biaxial strain the crystal is a film on the named plane with a free face, and under uniaxial stress a bar along the named direction with free sides, both by linear elasticity. Slopes are for the printed orientation under each equivalent plane or direction. The series takes at each sign the one that lowers the energy most, as if the defect could turn. Each charge is oriented and turned by itself, so the difference of two charges' printed slopes needn't be a level's. The values hold only for the printed form and its copies under the host's symmetry. Any form on an unlike site or along an unlike bond wasn't strained, though it can lie close in energy and have slopes of the other sign.", "notes": ["By the search it can also take the charge -1, +3, +4, +5 and +7, at which it wasn't strained.", "All the methods share a supercell and k-point that needn't have the host's symmetry. Where an unpaired electron has nearly equal orbitals to choose from, that can pick one or turn the dipole."], "host_crystal": {"space_group": "R-3c", "a_b_c_Å": {"HSE06": [4.753, 4.753, 12.98], "DD-r²SCAN": [4.719, 4.719, 12.89], "r²SCAN": [4.759, 4.759, 12.996]}, "volume_per_atom_Å3": {"HSE06": 8.46, "DD-r²SCAN": 8.29, "r²SCAN": 8.5}, "bulk_modulus_GPa": {"HSE06": 258, "DD-r²SCAN": 277, "r²SCAN": 255}, "elastic_constants_in_HSE06_GPa": {"C11": 500, "C12": 166, "C13": 121, "C14": 21, "C24": -21, "C33": 503, "C44": 150, "C56": 21, "C66": 167}, "band_gap_eV": {"HSE06": 8.17, "DD-r²SCAN": 10.51, "r²SCAN": 7.15}, "gap_under_pressure_meV_per_GPa": {"HSE06": 51.3, "DD-r²SCAN": 50.2, "r²SCAN": 49.6, "G₀W₀": 56.8}, "dipole_to_add_per_unit_charge_for_the_conduction_band_in_HSE06_eV": [17.6, 17.6, 5.3, 0.0, 0.0, 0.0]}, "states": [{"charge": 1, "net_spin_μB": 0, "structure_in_HSE06": {"point_group_within_0.1_Å": "1", "in_words": "One Cl has 1 C at 1.94 Å and 3 Al at 2.16 to 2.27 Å, and lies 0.64 Å from a site of O, which in the perfect crystal has 4 neighbours at a mean 1.91 Å. One C has 1 Cl at 1.94 Å and 4 Al at 1.97 to 2.09 Å, and lies 0.17 Å from a site of O, which in the perfect crystal has 4 neighbours at a mean 1.91 Å. The host's other largest moves are Al by 0.60 Å and Al by 0.34 Å.", "nearest_atoms_Å": ["C 0.38 -0.45 0.77", "Cl -0.38 0.45 -0.77", "Al 1.14 -2.10 0.03", "Al -1.29 -0.63 1.82", "Al 1.72 0.61 -0.33", "Al 1.06 0.86 2.25", "Al -1.33 -0.89 -2.24", "Al -1.24 2.26 0.28"]}, "Bader_charges_and_volumes_in_HSE06": "Cl -0.73 e and 15.9 Å³; C -1.77 e and 13.2 Å³; the perfect host's Al +2.59 e and 3.1 Å³; the perfect host's O -1.72 e and 12.0 Å³", "elastic_dipole_eV": {"HSE06": [25.0, 25.5, 27.4, 11.7, -2.4, -0.6], "DD-r²SCAN": [26.6, 27.2, 28.9, 12.6, -2.6, -0.6], "r²SCAN": [25.2, 25.7, 27.7, 11.9, -2.4, -0.7]}, "relaxation_volume_Å3": {"HSE06": 16.2, "DD-r²SCAN": 16.0, "r²SCAN": 16.5}, "relaxation_volume_with_the_Fermi_level_at_the_conduction_band_Å3": {"HSE06": 24.4, "DD-r²SCAN": 24.1, "r²SCAN": 24.4}, "slopes_of_the_formation_energy": {"meV_per_%_of_biaxial_strain": {"(0 0 1)": {"HSE06": -372, "DD-r²SCAN": -399, "r²SCAN": -378}}, "meV_per_%_of_strain_under_uniaxial_stress": {"[1 0 0]": {"HSE06": -106, "DD-r²SCAN": -114, "r²SCAN": -108}, "[0 1 0]": {"HSE06": -145, "DD-r²SCAN": -158, "r²SCAN": -150}, "[1 1 0]": {"HSE06": -140, "DD-r²SCAN": -151, "r²SCAN": -143}}}}, {"charge": 0, "net_spin_μB": 1, "structure_in_HSE06": {"point_group_within_0.04_Å": "1", "in_words": "One Cl has 4 Al at 2.14 to 2.28 Å, and lies 0.19 Å from a site of O, which in the perfect crystal has 4 neighbours at a mean 1.91 Å. One C has 4 Al at 1.90 to 1.97 Å, and lies on a site of O, which in the perfect crystal has 4 neighbours at a mean 1.91 Å. The host's other largest moves are Al by 0.48 Å and Al by 0.33 Å. The largest moments, in μB, are 0.57 on C.", "nearest_atoms_Å": ["C 0.44 -0.62 1.07", "Cl -0.44 0.62 -1.07", "Al 1.09 -2.17 0.19", "Al -1.28 -0.74 1.89", "Al 1.52 0.51 -0.12", "Al 1.00 0.70 2.41", "Al -1.39 -0.99 -2.12", "Al -1.28 2.14 0.36", "Al -1.36 2.09 -2.54"]}, "Bader_charges_and_volumes_in_HSE06": "Cl -0.93 e and 16.4 Å³; C -2.32 e and 15.0 Å³", "elastic_dipole_eV": {"HSE06": [28.8, 28.7, 27.0, 7.5, 1.0, -0.2], "DD-r²SCAN": [30.6, 30.6, 28.8, 8.0, 1.1, -0.2], "r²SCAN": [28.8, 28.7, 27.1, 7.5, 1.0, -0.3]}, "relaxation_volume_Å3": {"HSE06": 17.5, "DD-r²SCAN": 17.3, "r²SCAN": 17.7}, "slopes_of_the_formation_energy": {"meV_per_%_of_biaxial_strain": {"(0 0 1)": {"HSE06": -445, "DD-r²SCAN": -472, "r²SCAN": -447}}, "meV_per_%_of_strain_under_uniaxial_stress": {"[1 0 0]": {"HSE06": -143, "DD-r²SCAN": -152, "r²SCAN": -144}, "[0 1 0]": {"HSE06": -167, "DD-r²SCAN": -178, "r²SCAN": -169}, "[1 1 0]": {"HSE06": -158, "DD-r²SCAN": -170, "r²SCAN": -160}}}}], "levels": [{"transition": "(+1/0)", "above_the_valence_band_eV": {"HSE06": 3.55, "DD-r²SCAN": 4.52, "r²SCAN": 2.64}, "growth_of_its_distance_from_the_valence_band_meV_per_GPa": {"HSE06": 8, "DD-r²SCAN": 8, "r²SCAN": 7}, "growth_of_its_distance_from_the_conduction_band_meV_per_GPa": {"HSE06": 43, "DD-r²SCAN": 42, "r²SCAN": 42}}], "agreement_of_the_methods": "Each of the defect's volumes and slopes has 3 methods. Of the 13 that aren't close to zero, they agree on every sign, and their range is a median 7% of the largest size. They agree on the order of the charges' volumes.", "series_in_HSE06": {"hydrostatic_pressure": {"volume_change_%": [-1.5, 0.0, 1.5], "pressure_GPa": [3.99, 0.0, -3.74], "band_gap_eV": [8.369, 8.17, 7.973], "charge_+1": {"change_in_formation_energy_meV": [391, 0, -386], "the_same_at_the_conduction_band_meV": [590, 0, -584], "mean_distance_from_Cl_to_its_1_nearest_C_Å": [1.928, 1.941, 1.954], "mean_distance_from_C_to_its_1_nearest_Cl_Å": [1.928, 1.941, 1.954]}, "charge_0": {"change_in_formation_energy_meV": [425, 0, -419], "mean_distance_from_Cl_to_its_4_nearest_Al_Å": [2.2, 2.213, 2.226], "mean_distance_from_C_to_its_4_nearest_Al_Å": [1.926, 1.936, 1.946]}, "(+1/0)_above_the_valence_band_eV": [3.589, 3.555, 3.522]}, "biaxial_strain_on_(0 0 1)": {"strain_%": [-2.0, -1.0, 0.0, 1.0, 2.0], "stress_GPa": [-13.01, -6.29, 0.0, 5.88, 11.37], "volume_change_per_unit_strain": 1.52, "band_gap_eV": [8.594, 8.408, 8.17, 7.843, 7.519], "rise_of_the_valence_top_beyond_its_mean_slope_meV": [222, 88, 0, -2, -6], "charge_+1": {"change_in_formation_energy_meV": [972, 460, 0, -371, -742], "the_same_at_the_conduction_band_meV": [1396, 698, 0, -698, -1393], "mean_distance_from_Cl_to_its_1_nearest_C_Å": [1.927, 1.934, 1.941, 1.949, 1.956], "mean_distance_from_C_to_its_1_nearest_Cl_Å": [1.927, 1.934, 1.941, 1.949, 1.956]}, "charge_0": {"change_in_formation_energy_meV": [894, 446, 0, -444, -886], "mean_distance_from_Cl_to_its_4_nearest_Al_Å": [2.185, 2.199, 2.213, 2.228, 2.243], "mean_distance_from_C_to_its_4_nearest_Al_Å": [1.913, 1.924, 1.936, 1.947, 1.959]}, "(+1/0)_above_the_valence_band_eV": [3.477, 3.54, 3.555, 3.482, 3.412]}, "uniaxial_stress_along_[1 0 0]_unless_another_is_named": {"strain_%": [-1.0, 0.0, 1.0], "stress_GPa": [-4.3, 0.0, 4.23], "volume_change_per_unit_strain": 0.53, "band_gap_eV": [8.242, 8.17, 8.053], "rise_of_the_valence_top_beyond_its_mean_slope_meV": [40, 0, 0], "charge_+1": {"direction": ["[1 0 0]", null, "[0 1 0]"], "change_in_formation_energy_meV": [144, 0, -149], "the_same_at_the_conduction_band_meV": [216, 0, -266], "mean_distance_from_Cl_to_its_1_nearest_C_Å": [1.939, 1.941, 1.946], "mean_distance_from_C_to_its_1_nearest_Cl_Å": [1.939, 1.941, 1.946]}, "charge_0": {"direction": ["[1 0 0]", null, "[0 1 0]"], "change_in_formation_energy_meV": [143, 0, -169], "mean_distance_from_Cl_to_its_4_nearest_Al_Å": [2.209, 2.213, 2.221], "mean_distance_from_C_to_its_4_nearest_Al_Å": [1.932, 1.936, 1.94]}, "(+1/0)_above_the_valence_band_eV": [3.553, 3.555, 3.535]}}, "run_times": ["HSE06 relaxation and search for lower states of the perfect supercell, in the DFT code (190 atoms): 35 s on one H200.", "HSE06 relaxation and search for lower states, in the DFT code, 2 runs (190 atoms): 25 to 26 s each on one H100.", "HSE06 relaxations and searches for lower states under strain of the perfect supercell, in the DFT code (190 atoms): 43 s on one H100.", "HSE06 relaxations and searches for lower states under strain of the perfect supercell, in the DFT code, 3 runs (190 atoms): 38 to 74 s each on one H200.", "HSE06 relaxations and searches for lower states under strain, in the DFT code, 2 runs (190 atoms): 162 to 183 s each on one H100.", "DD-r²SCAN relaxation and search for lower states of the perfect supercell, in the DFT code (190 atoms): 36 s on one H200.", "DD-r²SCAN relaxation and search for lower states, in the DFT code, 2 runs (190 atoms): 35 to 56 s each on one H100.", "r²SCAN relaxation and search for lower states of the perfect supercell, in the DFT code (190 atoms): 118 s on 8 vCPUs (AMD EPYC).", "r²SCAN relaxation and search for lower states, in the DFT code, 2 runs (190 atoms): 171 to 233 s each on 8 vCPUs (AMD EPYC)."]}